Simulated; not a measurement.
{"material": "P2/c InTaO₄(110) on F-43m CdS(110)", "family": "junctions of semiconductors and insulators", "design": {"substrate": "CdS F-43m", "film": "InTaO4", "fit": 1}, "method": "One abrupt interface between two stoichiometric slabs in vacuum, at 0 K, with the film strained to the substrate. Indices are on the axes of each space group's standard setting. Each crystal was relaxed beforehand in r²SCAN+rVV10 in VASP. The learned potential PET-MAD ranked its faces and endings, and with D3 chose the arrangement, and but for magnetic metals and some other magnets set the film's thinning and inner displacements and each slab's far face, which DFT holds as they are. r²SCAN+rVV10 in our DFT code (PAW, 480 eV, dipole correction) relaxed up to 6 Å on each side of the interface, and the same atoms of each slab alone, for up to three pairs of endings. The values are those of the pair with the highest work of separation less the cost of its two cuts, which is the potential's less what the bare slabs gain in DFT. Band edges are those of the unstrained bulk crystals in HSE06, plus any spin–orbit shift from r²SCAN in VASP, lined up by the atoms' potentials in each slab's middle, and followed to the interface along any field there.", "check_against_measurements": {"summary": "The valence offsets were compared with published measurements on 103 pairs, whatever face was measured, and the conduction offsets on 40, many of them derived from measured gaps. They were 0.91 and 0.93 eV off (root mean square). Half of the valence offsets were within 0.38 eV, but 19 missed by over 1 eV, and the worst by 3.9 eV. Sorted afterwards, those with a face that is said to be made neutral by a partly filled plane, or with a warning of a field, did no better than predicting no change, and those with a gap of over 6 eV were about 1.2 eV off. The work and the dipole are unchecked. About a fifth of the library was added after this comparison: most of its magnets, ordered alloys and semimetals, every crystal of over 24 atoms, and those with Pr, Nd or a noble gas.", "properties": {"valence offset": {"bar": "missed, with a mean error in a change of 0.92 eV, against a bar of 0.35 and 1.76 for predicting no change", "least_change_taken_as_resolved": "0.95 eV"}, "conduction offset": {"bar": "missed, with a mean error in a change of 0.70 eV, against a bar of 0.35 and 1.42 for predicting no change", "least_change_taken_as_resolved": "0.95 eV"}}}, "known_limit": "Our DFT code often warns that a k-mesh, which is shifted off Γ, lacks the crystal's symmetry. For 107 bulk crystals with that warning, the HSE06 gaps were within 0.1 eV of VASP's. Its effect on the slabs is untested.", "warnings": ["Nothing tests how far the two crystals would react in time, or whether this interface could be grown. Other faces, endings or oxygen contents can give very different values."], "substrate": {"formula": "CdS", "space_group": "F-43m", "lattice_lengths_A": [5.862, 5.862, 5.862], "face": "(110)", "cells_in_the_ending": 1, "outer_planes_before_relaxing": "CdS, CdS at 2.1 Å", "on_the_relaxed_bare_face": "each element's outermost atom lies at a depth of 0.0 Å for S and 0.7 Å for Cd", "hse06_gap_eV": 2.11, "r2scan_rvv10_gap_without_spin_orbit_coupling_eV": 1.5, "spin_orbit_coupling_included": true, "bare_ionisation_energy_eV": 6.7, "bare_electron_affinity_eV": 4.59}, "film": {"formula": "InTaO4", "space_group": "P2/c", "lattice_lengths_A": [4.837, 5.782, 5.162], "face": "(110)", "cells_in_the_ending": 1, "outer_planes_before_relaxing": "InTaO₂, O₂ at 0.8 Å, O₂ at 2.0 Å, InTaO₂ at 2.7 Å", "on_the_relaxed_bare_face": "each element's outermost atom lies at a depth of 0.0 Å for O, 0.7 Å for In and 0.8 Å for Ta", "note": "The lattice lengths are the unstrained crystal's, and the bare levels the strained film's.", "hse06_gap_eV": 5.36, "r2scan_rvv10_gap_without_spin_orbit_coupling_eV": 4.31, "spin_orbit_coupling_included": true, "bare_ionisation_energy_eV": 8.42, "bare_electron_affinity_eV": 3.06}, "fit": "2 cells of InTaO₄(110) on 3 of CdS(110), with [1-10] along [1-1-2], in 72.9 Å² and 186 atoms; the film is strained by −1.5% and −4.9% in the plane and +3.6% along its normal", "values": {"valence_offset_eV": -1.77, "conduction_offset_eV": 1.48, "work_of_separation_J_per_m2": 0.52, "shortest_distance_across_A": 2.29, "interface_dipole_eV": -0.05, "alignment": "straddling (type I), with the lower conduction edge in CdS and the higher valence edge in CdS"}, "standard_errors": {}, "definitions": {"valence_offset_eV": "The film's valence edge less the substrate's.", "conduction_offset_eV": "The film's conduction edge less the substrate's.", "work_of_separation_J_per_m2": "The energy to part the interface into two relaxed slabs, with the film still strained.", "shortest_distance_across_A": "The shortest distance between an atom of the substrate and one of the film.", "interface_dipole_eV": "How far joining raises the film's levels against the substrate's, from where a common vacuum level puts them."}, "search": ["the learned potential PET-MAD, with D3's dispersion, relaxed 32 placings, and has a work of separation of 0.46 J/m² for this one", "CdS ends, before relaxing and in one cell of its face, in CdS, CdS at 2.1 Å", "InTaO₄ ends, before relaxing and in one cell of its face, in InTaO₂, O₂ at 0.8 Å, O₂ at 2.0 Å, InTaO₂ at 2.7 Å"], "other_endings": [], "bonding": "shortest distance across 2.29 Å (O–Cd, the film's atom first); contacts within 1.17 times their covalent radii and 0.7 Å of both atoms' shortest: O–Cd 4.1 per nm² at 2.29–2.41 Å, In–S 1.4 per nm² at 2.53 Å, Ta–S 1.4 per nm² at 2.91 Å", "structure": {"cell_A": [[4.145, 5.862, 0.0], [-8.29, 5.862, 0.0], [0.0, 0.0, 56.0]], "symbols": "Cd S Cd S Cd S Cd S Cd S Cd S Cd S Cd S Cd S Cd S Cd S Cd S Cd S Cd S Cd S Cd S Cd S Cd S Cd S Cd S Cd S Cd S Cd S Cd S Cd S Cd S Cd S Cd S Cd S Cd S Cd S Cd S Cd S O O Ta In O O O O In Ta O O O O Ta In O O O O In Ta O O O O Ta In O O O O In Ta O O O O Ta In O O O O In Ta O O O O Ta In O O O O In Ta O O O O Ta In O O O O In Ta O O O O Ta In O O O O In Ta O O O O Ta In O O O O In Ta O O O O Ta In O O O O In Ta O O O O Ta In O O O O In Ta O O", "substrate_atoms": 66, "positions_from_the_learned_potential_A": [[-4.14, 6.3, 7.76], [-2.06, 7.45, 7.11], [-2.07, 8.83, 9.2], [-4.14, 10.28, 9.37], [-4.14, 5.91, 11.44], [-2.07, 7.37, 11.34], [-2.07, 8.79, 13.45], [-4.15, 10.26, 13.45], [-4.15, 5.86, 15.52], [-2.07, 7.33, 15.52], [-2.07, 8.79, 17.59], [-4.15, 10.26, 17.59], [-4.15, 5.86, 19.67], [-2.07, 7.33, 19.67], [-2.07, 8.79, 21.74], [-4.15, 10.26, 21.74], [-4.11, 5.89, 23.79], [-2.06, 7.39, 23.84], [-1.92, 8.88, 25.92], [-4.09, 10.19, 25.85], [-4.16, 6.35, 27.73], [-1.77, 7.24, 27.86], [0.01, 0.44, 7.76], [-6.21, 7.45, 7.11], [2.08, 2.96, 9.2], [0.01, 4.42, 9.37], [0.0, 0.05, 11.44], [-6.21, 7.37, 11.34], [2.07, 2.93, 13.45], [0.0, 4.4, 13.45], [0.0, 0.0, 15.52], [-6.22, 7.33, 15.52], [2.07, 2.93, 17.59], [0.0, 4.4, 17.59], [0.0, 0.0, 19.67], [-6.22, 7.33, 19.67], [2.07, 2.93, 21.74], [0.0, 4.4, 21.74], [-4.15, 11.72, 23.81], [-6.21, 7.3, 23.76], [2.04, 2.98, 25.77], [-0.13, 4.26, 25.79], [-0.02, 0.31, 27.52], [-6.31, 7.56, 27.9], [0.01, 6.3, 7.76], [-2.06, 1.59, 7.11], [-2.07, 2.96, 9.2], [-4.14, 4.42, 9.37], [0.0, 5.91, 11.44], [-2.07, 1.51, 11.34], [-2.07, 2.93, 13.45], [-4.15, 4.4, 13.45], [0.0, 5.86, 15.52], [-2.07, 1.47, 15.52], [-2.07, 2.93, 17.59], [-4.15, 4.4, 17.59], [0.0, 5.86, 19.67], [-2.07, 1.47, 19.67], [-2.07, 2.93, 21.74], [-4.15, 4.4, 21.74], [-0.04, 5.85, 23.83], [2.05, 7.29, 23.78], [-2.24, 2.82, 25.91], [-4.1, 4.55, 25.94], [0.14, 5.5, 27.94], [1.93, 7.25, 27.92], [-1.48, 3.33, 48.85], [-0.04, 6.4, 48.89], [-0.99, 4.99, 48.08], [1.35, 7.75, 48.17], [1.5, 2.69, 47.7], [2.5, 6.17, 47.54], [-0.15, 4.72, 46.44], [-3.36, 2.76, 46.31], [0.92, 3.0, 45.73], [3.05, 5.91, 45.82], [2.7, 4.08, 45.52], [-0.86, 2.04, 45.46], [1.49, 6.49, 44.67], [-2.12, 4.5, 44.56], [-2.38, 2.64, 44.32], [-0.35, 5.65, 44.32], [4.04, 5.72, 43.86], [0.55, 3.82, 43.67], [-1.72, 2.33, 42.6], [-1.03, 6.27, 42.42], [3.33, 6.37, 41.97], [1.24, 3.49, 41.97], [0.94, 1.64, 41.71], [1.5, 5.5, 41.66], [-0.27, 4.1, 40.79], [0.29, 7.95, 40.74], [-0.01, 6.11, 40.48], [-2.1, 3.23, 40.47], [2.26, 3.33, 40.03], [-1.19, 1.4, 39.84], [0.66, 5.82, 38.76], [-2.79, 3.9, 38.57], [1.57, 3.99, 38.12], [-0.52, 1.11, 38.12], [3.33, 5.13, 37.86], [-0.26, 3.12, 37.81], [-2.03, 1.72, 36.95], [-1.47, 5.58, 36.89], [-1.77, 3.73, 36.63], [0.29, 6.71, 36.63], [0.5, 0.95, 36.18], [1.19, 4.89, 36.0], [-1.11, 3.38, 34.91], [-0.42, 7.39, 34.71], [-0.19, 1.54, 34.29], [1.87, 4.61, 34.28], [1.53, 2.76, 34.05], [2.11, 6.63, 33.91], [0.35, 5.2, 33.12], [-3.25, 3.19, 32.96], [0.52, 7.2, 32.75], [-1.4, 4.2, 32.85], [2.87, 4.46, 32.33], [-0.35, 2.55, 31.96], [1.18, 6.95, 31.06], [-1.98, 4.68, 30.93], [2.34, 5.37, 30.51], [0.58, 2.3, 30.39], [-0.12, 0.55, 29.93], [0.88, 4.13, 29.66], [-5.63, 6.26, 48.85], [-4.18, 9.33, 48.89], [-5.13, 7.92, 48.08], [-2.8, 10.68, 48.17], [-2.64, 5.62, 47.7], [-1.64, 9.1, 47.54], [-4.29, 7.65, 46.44], [-7.51, 5.69, 46.31], [-3.23, 5.93, 45.73], [-1.09, 8.84, 45.82], [-1.45, 7.01, 45.52], [-5.0, 4.97, 45.46], [-2.66, 9.42, 44.67], [-6.26, 7.43, 44.56], [-6.53, 5.57, 44.32], [-4.49, 8.58, 44.32], [-0.1, 8.65, 43.86], [-3.6, 6.75, 43.67], [-5.87, 5.26, 42.6], [-5.18, 9.2, 42.42], [-0.82, 9.3, 41.97], [-2.9, 6.42, 41.97], [-3.2, 4.57, 41.71], [-2.65, 8.43, 41.66], [-4.41, 7.03, 40.79], [-3.85, 10.88, 40.74], [-4.15, 9.04, 40.48], [-6.24, 6.16, 40.47], [-1.88, 6.26, 40.03], [-5.34, 4.33, 39.84], [-3.48, 8.75, 38.76], [-6.93, 6.83, 38.57], [-2.58, 6.92, 38.12], [-4.66, 4.04, 38.12], [-0.82, 8.06, 37.86], [-4.41, 6.05, 37.81], [-6.17, 4.65, 36.95], [-5.61, 8.51, 36.89], [-5.91, 6.66, 36.63], [-3.86, 9.65, 36.63], [-3.64, 3.88, 36.18], [-2.95, 7.82, 36.0], [-5.22, 6.33, 34.94], [-4.56, 10.31, 34.73], [-4.33, 4.48, 34.31], [-2.31, 7.49, 34.28], [-2.55, 5.64, 34.02], [-2.03, 9.51, 33.97], [-3.83, 8.11, 33.18], [-7.4, 6.09, 33.03], [-3.52, 10.08, 32.76], [-5.62, 7.19, 32.93], [-1.33, 7.4, 32.21], [-4.75, 5.36, 32.34], [-3.02, 9.7, 31.05], [-6.07, 7.84, 31.02], [-1.97, 8.1, 30.24], [-3.78, 5.01, 30.77], [-4.62, 3.72, 29.77], [-3.71, 6.68, 29.96]], "relaxed_positions_A": [[-4.14, 6.3, 7.76], [-2.06, 7.45, 7.11], [-2.07, 8.83, 9.2], [-4.14, 10.28, 9.37], [-4.14, 5.91, 11.44], [-2.07, 7.37, 11.34], [-2.07, 8.79, 13.45], [-4.15, 10.26, 13.45], [-4.15, 5.86, 15.52], [-2.07, 7.33, 15.52], [-2.07, 8.79, 17.59], [-4.15, 10.26, 17.59], [-4.15, 5.86, 19.67], [-2.07, 7.33, 19.67], [-2.07, 8.79, 21.74], [-4.15, 10.26, 21.74], [-4.1, 5.88, 23.79], [-2.06, 7.39, 23.85], [-1.92, 8.88, 25.92], [-4.1, 10.19, 25.86], [-4.17, 6.35, 27.75], [-1.79, 7.24, 27.87], [0.01, 0.44, 7.76], [-6.21, 7.45, 7.11], [2.08, 2.96, 9.2], [0.01, 4.42, 9.37], [0.0, 0.05, 11.44], [-6.21, 7.37, 11.34], [2.07, 2.93, 13.45], [0.0, 4.4, 13.45], [0.0, 0.0, 15.52], [-6.22, 7.33, 15.52], [2.07, 2.93, 17.59], [0.0, 4.4, 17.59], [0.0, 0.0, 19.67], [-6.22, 7.33, 19.67], [2.07, 2.93, 21.74], [0.0, 4.4, 21.74], [-4.15, 11.72, 23.8], [-6.21, 7.3, 23.77], [2.03, 2.99, 25.75], [-0.12, 4.29, 25.79], [-0.03, 0.3, 27.53], [-6.32, 7.58, 27.9], [0.01, 6.3, 7.76], [-2.06, 1.59, 7.11], [-2.07, 2.96, 9.2], [-4.14, 4.42, 9.37], [0.0, 5.91, 11.44], [-2.07, 1.51, 11.34], [-2.07, 2.93, 13.45], [-4.15, 4.4, 13.45], [0.0, 5.86, 15.52], [-2.07, 1.47, 15.52], [-2.07, 2.93, 17.59], [-4.15, 4.4, 17.59], [0.0, 5.86, 19.67], [-2.07, 1.47, 19.67], [-2.07, 2.93, 21.74], [-4.15, 4.4, 21.74], [-0.04, 5.86, 23.81], [2.05, 7.29, 23.79], [-2.23, 2.83, 25.9], [-4.1, 4.56, 25.95], [0.14, 5.52, 27.96], [1.94, 7.28, 27.94], [-1.48, 3.33, 48.85], [-0.04, 6.4, 48.9], [-0.99, 4.99, 48.09], [1.35, 7.76, 48.18], [1.51, 2.69, 47.7], [2.5, 6.17, 47.54], [-0.14, 4.72, 46.44], [-3.36, 2.76, 46.32], [0.92, 3.0, 45.74], [3.06, 5.91, 45.82], [2.7, 4.08, 45.52], [-0.86, 2.04, 45.46], [1.49, 6.49, 44.68], [-2.12, 4.5, 44.57], [-2.38, 2.65, 44.32], [-0.35, 5.66, 44.33], [4.04, 5.72, 43.87], [0.55, 3.83, 43.68], [-1.72, 2.34, 42.61], [-1.03, 6.27, 42.42], [3.33, 6.37, 41.98], [1.24, 3.49, 41.97], [0.94, 1.65, 41.71], [1.5, 5.5, 41.66], [-0.26, 4.1, 40.8], [0.3, 7.95, 40.74], [-0.01, 6.11, 40.48], [-2.09, 3.23, 40.48], [2.26, 3.33, 40.04], [-1.19, 1.4, 39.85], [0.67, 5.82, 38.76], [-2.79, 3.9, 38.58], [1.57, 3.99, 38.13], [-0.52, 1.11, 38.13], [3.33, 5.13, 37.87], [-0.26, 3.13, 37.82], [-2.02, 1.72, 36.95], [-1.46, 5.58, 36.9], [-1.77, 3.73, 36.64], [0.29, 6.72, 36.63], [0.51, 0.95, 36.19], [1.2, 4.89, 36.0], [-1.11, 3.39, 34.91], [-0.41, 7.4, 34.71], [-0.19, 1.55, 34.28], [1.88, 4.61, 34.28], [1.54, 2.76, 34.06], [2.11, 6.64, 33.93], [0.35, 5.2, 33.13], [-3.26, 3.2, 32.92], [0.53, 7.19, 32.74], [-1.4, 4.2, 32.83], [2.88, 4.46, 32.34], [-0.36, 2.54, 31.98], [1.19, 6.91, 31.07], [-1.97, 4.7, 30.91], [2.37, 5.34, 30.51], [0.57, 2.3, 30.39], [-0.1, 0.54, 29.93], [0.86, 4.13, 29.67], [-5.63, 6.26, 48.85], [-4.18, 9.33, 48.9], [-5.13, 7.92, 48.09], [-2.79, 10.69, 48.18], [-2.64, 5.62, 47.7], [-1.64, 9.1, 47.54], [-4.29, 7.65, 46.44], [-7.51, 5.69, 46.32], [-3.23, 5.93, 45.74], [-1.09, 8.84, 45.82], [-1.44, 7.01, 45.52], [-5.0, 4.97, 45.46], [-2.66, 9.42, 44.68], [-6.26, 7.43, 44.57], [-6.53, 5.58, 44.32], [-4.49, 8.59, 44.33], [-0.1, 8.65, 43.87], [-3.59, 6.76, 43.68], [-5.86, 5.27, 42.61], [-5.17, 9.2, 42.42], [-0.81, 9.3, 41.98], [-2.9, 6.42, 41.97], [-3.2, 4.58, 41.71], [-2.64, 8.43, 41.66], [-4.41, 7.03, 40.8], [-3.85, 10.89, 40.74], [-4.15, 9.04, 40.48], [-6.24, 6.16, 40.48], [-1.88, 6.26, 40.04], [-5.33, 4.33, 39.85], [-3.48, 8.75, 38.76], [-6.93, 6.83, 38.58], [-2.57, 6.93, 38.13], [-4.66, 4.05, 38.13], [-0.82, 8.06, 37.87], [-4.4, 6.06, 37.82], [-6.17, 4.65, 36.95], [-5.61, 8.51, 36.9], [-5.91, 6.66, 36.64], [-3.85, 9.65, 36.63], [-3.64, 3.88, 36.19], [-2.95, 7.82, 36.0], [-5.22, 6.34, 34.95], [-4.55, 10.32, 34.74], [-4.32, 4.48, 34.3], [-2.3, 7.49, 34.29], [-2.54, 5.64, 34.03], [-2.03, 9.51, 33.98], [-3.82, 8.11, 33.18], [-7.4, 6.09, 33.02], [-3.51, 10.09, 32.76], [-5.62, 7.2, 32.92], [-1.33, 7.39, 32.23], [-4.76, 5.36, 32.34], [-3.03, 9.68, 31.04], [-6.08, 7.87, 31.02], [-1.99, 8.07, 30.25], [-3.79, 4.98, 30.78], [-4.63, 3.68, 29.79], [-3.74, 6.65, 29.98]], "largest_force_eV_per_A": 0.074}, "run_times": ["structure search with the learned potential PET-MAD and D3 (186 atoms): 320 s on 16 vCPUs (AMD EPYC).", "r²SCAN+rVV10 potentials and edges of a bulk crystal in our DFT code, 2 runs (2 to 12 atoms): 5 to 13 s each on 16 vCPUs (AMD EPYC, Intel Xeon).", "HSE06 band edges of a bulk crystal in our DFT code, 2 runs (2 to 12 atoms): 7 to 8 s each on 16 vCPUs (AMD EPYC, Intel Xeon).", "r²SCAN+rVV10 relaxation of a slab in our DFT code, 3 runs (66 to 186 atoms): 29 to 344 s each on 16 vCPUs (AMD EPYC, Intel Xeon).", "r²SCAN+rVV10 single point of a slab in our DFT code, 3 runs (66 to 186 atoms): 41 to 317 s each on 16 vCPUs (AMD EPYC, Intel Xeon)."]}